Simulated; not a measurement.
{"formula": "Cs3ScAs2", "space_group": "Ibam", "property": "Bader charges", "method": {"name": "r²SCAN+rVV10, with Bader's analysis of the density", "program": "our DFT code", "known_error": "In our tests on over 100 crystals, our DFT code's and VASP's mean charges of an element differed by 0.01 e in the median, and by about 0.3 e at most, in perchlorates, where our DFT code's match a calculation with all the electrons."}, "notes": ["A Bader charge is not an oxidation state: in a salt it's usually smaller, and in an alloy it also counts how the atoms share the space.", "Our own script averages the atoms' charges, and gives any maximum of the density on a bond between two like atoms of a non-metal or metalloid to those atoms."], "caution": "The crystal's structure or ground state is in some doubt; see the notes after the results.", "structure": {"cell": {"a": 8.489, "b": 15.718, "c": 7.117}, "sites": [["Cs", "4a", 0, 0, 0.25], ["Cs", "8j", 0.228, 0.3173, 0], ["Sc", "4b", 0.5, 0, 0.25], ["As", "8j", 0.172, 0.5887, 0]], "relaxed_in": "r²SCAN+rVV10", "starting_structure": "a guess, made by putting other elements into a known structure and scaling its cell"}, "values": {"mean_charges_e": {"Cs": 0.68, "Sc": 1.62, "As": -1.84}, "mean_basin_volumes_Å3": {"Cs": 41.1, "Sc": 13.1, "As": 48.6}}, "ground_state": {"method": "r²SCAN+rVV10", "program": "our DFT code", "energy_above_hull_meV_per_atom": 0, "magnetic_order": "none"}, "notes_on_the_results": {"notes": ["The remaining notes are on the crystal's structure and ground state.", "At its size, the gap in r²SCAN+rVV10 is typically 20 to 40% too narrow, by our tests, and can be under half the real one."]}, "run_times": {"this_property": ["Our DFT code, r²SCAN+rVV10 single point with Bader charges (12 atoms, 96 k-points): 72 s on 4 vCPUs (Intel Xeon)."]}}